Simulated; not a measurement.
{"property": "nucleation of a metal on a surface: a small cluster, flat against heaped", "metal": "Al", "atoms": 3, "substrate": "α-cristobalite SiO₂(101) with 4.9 single silanols per nm²", "series": ["Al clusters on α-cristobalite SiO₂(101) with 4.9 single silanols per nm², by the number of atoms", "Clusters of 3 atoms on α-cristobalite SiO₂(101) with 4.9 single silanols per nm², by the metal", "Clusters of 3 Al atoms, by the substrate"], "slab": "The slab was cut from the bulk crystal, with two sheets of tetrahedra. Its lowest layers are held at the bulk's places, and their cut bonds are capped with H. Its top was annealed with the learned potential PET-MAD-S 1.6, and r²SCAN+rVV10 then chose among several forms. Its cell has 112 atoms.", "method": "Plane-wave PAW DFT, with a dipole correction, a 2×2 k-mesh and 0.03 eV of Gaussian smearing, from which the energies are extrapolated to none. r²SCAN+rVV10 (cutoff 570 eV) chose the structures. PBEsol (510 eV) and rev-vdW-DF2 (510 eV) relaxed those again wherever they give a value, with no wider search. All are on r²SCAN+rVV10's lattice. In the DFT code each final energy had a search for lower electronic states with collinear spins, which doesn't try every magnetic order. There is no spin–orbit, zero-point or thermal term, and no vibrations were calculated. The free atom is in each method's lowest state, which needn't be the real atom's.", "search": "The learned potentials PET-MAD-S v1.6.0 and PET-OMat-S v1.0.0 (with D3) and a third one relaxed 390 random, grown and altered starts, and any that split or came within 4.3 Å of its periodic image was dropped. r²SCAN+rVV10 at 450 eV on a 1×1 k-mesh shifted off Γ began to relax 20 of their low structures, and went on with 9, of which 5 had the full settings. A potential also chose some of the relaxations' steps, but every structure here ends on DFT's own forces (at most 0.06 eV/Å, or 0.08 in the other relaxed methods).", "definitions": "A cluster is heaped if an atom sits on top of others, or stands over 1.2 Å above one and clearly further from the slab, so an upright one counts. Any other is called flat, and can be tilted, puckered or even three-dimensional. Either may be a saddle. One under which a bond of the slab has parted counts apart, as reacted. Reactions, alloying and defects weren't searched for. But for their difference, the energies are of the lower of flat and heaped, and a positive binding is a gain.", "known_errors": "This method missed our own marks against measurements. In r²SCAN+rVV10, dimers' binding on metals had a median error of 47% (0.09 eV; always guessing the measured median gives 34%), too strong in 6 of 14, with the right sign in 10 of 11 changes over 0.1 eV. Lone atoms' binding, nearly all on metals, had a median error of 26% (0.53 eV; always guessing the measured median gives 15%), too strong in 21 of 26, with the right sign in 48 of 62 changes over 0.1 eV. Whether the flat cluster of six is the lower gave the observed wetting in 50 of 59 pairs, and wrongly said 'wets' in 9 and 'does not wet' in 0, while guessing that metals alone are wetted gets 50. No nitride, silica or passivated face was among these. A search of twice the effort from another seed, on 25 random pairs of this sort, ended over 0.1 eV lower for 8 of 129 structures and as much higher for 1 (by at most 1.2 eV, or 11% of that one's binding against free atoms). It found 6 forms that the first hadn't, and missed 3. With a denser mesh (and a metal one layer thicker) or a wider sheet, the binding per atom of 12 clusters of four against free atoms moved by at most 0.09 eV (2%). Heaped less flat moved by at most 0.11 eV (10% of its mean size), but for one case whose new search missed the lowest heap, by 2.0 eV.", "doubts": ["Some of these results are doubtful; see the notes after them."], "energies_eV": {"heaped less flat, for the whole cluster (positive if flat is lower)": {"r²SCAN+rVV10": -0.2, "PBEsol": -0.25, "rev-vdW-DF2": -0.22}, "binding per atom, against lone adatoms": {"r²SCAN+rVV10": 1.04, "PBEsol": 1.02, "rev-vdW-DF2": 0.89}, "binding of the last atom, against a lone adatom": {"r²SCAN+rVV10": 2.0, "PBEsol": 2.13, "rev-vdW-DF2": 1.74}, "energy per atom over the bulk metal": {"r²SCAN+rVV10": 1.98, "PBEsol": 1.99, "rev-vdW-DF2": 1.76}, "binding per atom, against free atoms": {"r²SCAN+rVV10": 1.76, "PBEsol": 1.82, "rev-vdW-DF2": 1.59}}, "agreement_on_the_sign": {"heaped less flat, for the whole cluster (positive if flat is lower)": "all 3 methods agree", "binding per atom, against lone adatoms": "all 3 methods agree"}, "reacted_over_the_lowest_intact_in_r²SCAN+rVV10_eV": -2.12, "structures_in_r²SCAN+rVV10": {"surface_cell_ang": [[12.86, 0.0], [-2.05, 12.69]], "flat": {"shape": "planar", "raised_atoms": 0, "distances_between_neighbours_ang": [2.48, 2.53, 2.55], "each_atom's_nearest_in_the_slab_ang": ["H 2.80", "O 2.06", "O 2.05"], "heights_over_the_clean_slab's_highest_atom_but_H_ang": [1.64, 1.67, 1.56], "largest_move_of_a_slab_atom_but_H_ang": 0.39, "atoms'_Hirshfeld_moments_muB": [0.3, 0.4, 0.0], "moment_of_the_cell_muB": 1.0, "highest_filled_and_lowest_empty_level_on_the_mesh_from_the_vacuum_eV": [-4.15, -3.25], "binding_within_the_cluster_lifted_off_and_frozen_eV": 4.19, "binding_of_that_frozen_cluster_to_the_slab_eV": 0.88, "distance_to_its_periodic_image_ang": 10.5, "atoms_from_its_middle_ang": ["Al 1.03 1.06 0.02", "Al 0.37 -1.40 0.04", "Al -1.40 0.34 -0.06"], "nearest_slab_atoms_ang": ["O -2.76 0.97 -1.46", "O 1.03 -2.51 -1.57", "H -3.70 0.89 -1.25", "H 1.08 -3.48 -1.57", "H 2.54 3.09 -1.17", "H -2.06 -2.34 -1.41", "Si 1.25 -1.76 -3.04", "Si -2.48 1.54 -3.01"]}, "heaped": {"shape": "planar", "raised_atoms": 1, "distances_between_neighbours_ang": [2.42, 2.51, 2.59], "each_atom's_nearest_in_the_slab_ang": ["H 2.93, H 3.22", "O 1.94", "H 2.94, H 3.17"], "heights_over_the_clean_slab's_highest_atom_but_H_ang": [1.91, 1.13, 2.91], "largest_move_of_a_slab_atom_but_H_ang": 0.39, "atoms'_Hirshfeld_moments_muB": [0.4, 0.1, 0.3], "moment_of_the_cell_muB": 1.0, "highest_filled_and_lowest_empty_level_on_the_mesh_from_the_vacuum_eV": [-4.5, -3.31], "binding_within_the_cluster_lifted_off_and_frozen_eV": 4.17, "binding_of_that_frozen_cluster_to_the_slab_eV": 1.1, "distance_to_its_periodic_image_ang": 10.6, "atoms_from_its_middle_ang": ["Al -1.19 -0.90 -0.08", "Al 1.16 -0.14 -0.85", "Al 0.03 1.04 0.93"], "nearest_slab_atoms_ang": ["O 2.41 -0.67 -2.24", "H 3.37 -0.56 -2.04", "H 1.26 2.63 -1.52", "H -2.96 -2.97 -1.16", "H -1.22 1.94 -1.58", "Si 2.10 -1.24 -3.82"]}, "reacted": {"shape": "planar", "distances_between_neighbours_ang": [2.47, 2.56, 2.76], "each_atom's_nearest_in_the_slab_ang": ["O 1.71", "H 1.95, O 2.14", "H 1.88"], "heights_over_the_clean_slab's_highest_atom_but_H_ang": [1.26, 1.64, 2.51], "slab_bonds_parted": {"H–O": 1}, "largest_move_of_a_slab_atom_but_H_ang": 0.25, "bader_charge_e": 2.04, "atoms'_Hirshfeld_moments_muB": [0.2, 0.5, 0.2], "moment_of_the_cell_muB": 1.0, "highest_filled_and_lowest_empty_level_on_the_mesh_from_the_vacuum_eV": [-4.12, -2.78], "distance_to_its_periodic_image_ang": 10.1, "atoms_from_its_middle_ang": ["Al 0.46 1.34 -0.55", "Al 0.75 -1.37 -0.16", "Al -1.21 0.03 0.71"], "nearest_slab_atoms_ang": ["O 1.22 2.29 -1.76", "H -0.59 -0.26 -1.04", "O 1.71 -1.27 -2.07", "H 2.68 -1.17 -1.93", "H -2.14 1.65 -1.38", "Si 1.37 3.02 -3.16", "O -2.40 2.15 -2.18"]}}, "lone_adatom": {"binding_against_the_free_atom_eV": {"r²SCAN+rVV10": 0.72, "PBEsol": 0.8, "rev-vdW-DF2": 0.7}, "in_r²SCAN+rVV10": {"each_atom's_nearest_in_the_slab_ang": ["O 2.20"], "heights_over_the_clean_slab's_highest_atom_but_H_ang": [1.43], "largest_move_of_a_slab_atom_but_H_ang": 0.23, "bader_charge_e": 0.23, "atoms'_Hirshfeld_moments_muB": [0.7], "moment_of_the_cell_muB": 1.0, "highest_filled_and_lowest_empty_level_on_the_mesh_from_the_vacuum_eV": [-3.32, -1.91]}}, "free_atom's_unpaired_electrons": {"r²SCAN+rVV10": 1.0, "PBEsol": 1.0, "rev-vdW-DF2": 1.0, "HSE06+D3(BJ)": 1.0}, "bulk_metal_cohesive_energy_eV": {"r²SCAN+rVV10": 3.74, "PBEsol": 3.81, "rev-vdW-DF2": 3.35}, "clean_slab_in_r²SCAN+rVV10": {"band_edges_from_the_vacuum_on_a_2x2_mesh_through_Gamma_eV": [-8.31, -1.59]}, "other_runs": "Those of the lone adatom, the clean slab and the other references are in this pair's record of two atoms, and each smaller cluster's in its own.", "notes_on_the_results": {"doubts": ["Under the flat cluster, a slab atom over 4.5 Å away moved by 1.4 Å, so its energy may include a change of the surface itself.", "With 3 Al a reacted structure lies lower in r²SCAN+rVV10, so the intact ones that the energies use are only metastable."]}, "run_times": ["relaxations with a learned potential, and not DFT, 4 runs (115 atoms): 2 to 23 s each on one shared H100.", "search for a cluster's structures on the learned potential PET-MAD-S v1.6.0 (115 atoms): 1,358 s on 8 vCPUs (AMD EPYC).", "search for a cluster's structures on the learned potential PET-OMat-S v1.0.0 (115 atoms): 1,596 s on 8 vCPUs (AMD EPYC).", "r²SCAN+rVV10 points of a first look at a cluster, in the DFT code, 11 runs (115 atoms): 86 to 329 s each on 8 vCPUs (AMD EPYC, Intel Xeon).", "r²SCAN+rVV10 points of a first look at a cluster (first steps chosen on PET-MAD-S v1.6.0, corrected to them), in the DFT code, 4 runs (115 atoms): 143 to 241 s each on 8 vCPUs (AMD EPYC, Intel Xeon).", "r²SCAN+rVV10 points of a first look at a cluster (first steps chosen on PET-OMat-S v1.0.0, corrected to them), in the DFT code, 5 runs (115 atoms): 149 to 373 s each on 8 vCPUs (AMD EPYC, Intel Xeon).", "r²SCAN+rVV10 points that relax a cluster, in the DFT code, 7 runs (115 atoms): 104 to 726 s each on 8 vCPUs (AMD EPYC, Intel Xeon).", "r²SCAN+rVV10 points that relax a cluster (first steps chosen on PET-OMat-S v1.0.0, corrected to them), in the DFT code, 2 runs (115 atoms): 488 to 617 s each on 8 vCPUs (Intel Xeon).", "r²SCAN+rVV10 points that relax a cluster, with the search for lower states, in the DFT code, 5 runs (115 atoms): 174 to 5,815 s each on 16 vCPUs (AMD EPYC, Intel Xeon).", "PBEsol points that relax a cluster, with the search for lower states, in the DFT code, 2 runs (115 atoms): 257 to 335 s each on 16 vCPUs (AMD EPYC, Intel Xeon).", "rev-vdW-DF2 points that relax a cluster, with the search for lower states, in the DFT code, 2 runs (115 atoms): 300 to 301 s each on 16 vCPUs (AMD EPYC, Intel Xeon).", "r²SCAN+rVV10 single points of a cluster lifted off its slab, with the search for lower states, in the DFT code, 2 runs (3 atoms): 131 to 235 s each on 8 vCPUs (AMD EPYC)."]}